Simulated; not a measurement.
{"series": "Single impacts of Ar on a monolayer of WS₂, along the normal, aimed at point 1 of an evenly scattered sequence", "what_changes": "the impact's energy", "about": "These values are gathered from the members' own records, and the series may have further members that aren't given here. A pair of members is compared in the methods that have both. The methods disagree on it if two put it in opposite orders, each by more than any stated margin, and it's otherwise too close to tell if one is within that margin. Signs are counted likewise. A percentage is null where the mean size is within the margin. Agreement between methods doesn't show that they're right.", "quantities": [{"quantity": "the share of its energy that the projectile takes away, in %", "methods_and_checks": ["Each value is from one trajectory of a neutral atom into a slab at rest, by Born–Oppenheimer dynamics in VASP in the functional that is named. It hasn't been checked against measurements. The periodic cells are small, which can change what leaves and the damage. Such cells were tested against much larger ones with Ar, on a learned potential. Where either cell lost an atom off its top, both lost as many in about 70%. The counts of broken bonds differed by 28% of their mean. Bonds are judged by distance."], "members": [{"member": "15 eV", "note": "In r²SCAN: The Ar is reflected, and keeps 5.87 eV (39.2% of its energy). Nothing else leaves within 604 fs. No bond is left broken or new.", "r²SCAN": 39.2}, {"member": "25 eV", "note": "In r²SCAN: The Ar is reflected, and keeps 5.00 eV (20.0% of its energy). Nothing else leaves within 639 fs. No bond is left broken or new.", "r²SCAN": 20.0}, {"member": "35 eV", "note": "In r²SCAN: The Ar is reflected, and keeps 3.55 eV (10.2% of its energy). Knocked out through the back: S. Once relaxed, the slab's remaining atoms are within 0.2 Å of their places, and no bond between them is broken or new. Its own record lists a doubt.", "r²SCAN": 10.2}, {"member": "50 eV", "note": "In r²SCAN: The Ar is reflected, and keeps 3.77 eV (7.5% of its energy). Knocked out through the back: S. Once relaxed, atoms of the slab that have moved by over 1 Å: 1 W and 2 S (the deepest began 1.6 Å beneath the host's top), of which 1 took a like atom's place. The furthest move is 6.26 Å. Bonds between its remaining atoms that are broken: 5 W–S. New ones: 2 W–S (2.27 to 2.28 Å). Its own record lists a doubt.", "r²SCAN": 7.5}]}, {"quantity": "the projectile's greatest depth beneath the host's highest atom, in Å", "methods_and_checks": ["Each value is from one trajectory of a neutral atom into a slab at rest, by Born–Oppenheimer dynamics in VASP in the functional that is named. It hasn't been checked against measurements."], "members": [{"member": "15 eV", "r²SCAN": -1.12}, {"member": "25 eV", "r²SCAN": -0.79}, {"member": "35 eV", "note": "Its own record lists a doubt.", "r²SCAN": -0.54}, {"member": "50 eV", "note": "Its own record lists a doubt.", "r²SCAN": -0.26}]}, {"quantity": "the greatest kinetic energy of any of the slab's atoms, in eV", "methods_and_checks": ["Each value is from one trajectory of a neutral atom into a slab at rest, by Born–Oppenheimer dynamics in VASP in the functional that is named. It hasn't been checked against measurements."], "members": [{"member": "15 eV", "r²SCAN": 4.32}, {"member": "25 eV", "r²SCAN": 8.82}, {"member": "35 eV", "note": "Its own record lists a doubt.", "r²SCAN": 14.08}, {"member": "50 eV", "note": "Its own record lists a doubt.", "r²SCAN": 22.92}]}, {"quantity": "the potential energy at the step with the greatest force on the projectile, in eV", "methods_and_checks": ["Single points in VASP on structures from one r²SCAN trajectory for each member, counted from the slab at rest and the projectile far away. All the methods share those structures, and what an impact leaves is partly chance, so their agreement doesn't make a jump between members a trend. No such energy has been checked against a measurement."], "members": [{"member": "15 eV", "r²SCAN": 7.35, "r²SCAN+rVV10": 7.19, "PBEsol": 6.78, "RPBE": 7.69}, {"member": "25 eV", "r²SCAN": 11.97, "r²SCAN+rVV10": 11.8, "PBEsol": 11.25, "RPBE": 12.39}, {"member": "35 eV", "note": "Its own record lists a doubt.", "r²SCAN": 15.99, "r²SCAN+rVV10": 15.81, "PBEsol": 15.18, "RPBE": 16.46}, {"member": "50 eV", "note": "Its own record lists a doubt.", "r²SCAN": 21.65, "r²SCAN+rVV10": 21.47, "PBEsol": 20.72, "RPBE": 22.17}], "agreement": {"margin": 0.2, "all methods": {"on_each_member's_sign": {"agree": 4, "disagree": 0}, "on_each_pair's_order": {"agree": 6, "disagree": 0}}, "r²SCAN+rVV10 against r²SCAN": {"on_each_member's_sign": {"agree": 4, "disagree": 0}, "on_each_pair's_order": {"agree": 6, "disagree": 0}, "mean_difference": -0.172, "mean_absolute_difference_as_percent_of_the_mean_size": 1.2, "mean_absolute_difference_in_changes_between_members_as_percent_of_their_mean_size": 0.1}, "PBEsol against r²SCAN": {"on_each_member's_sign": {"agree": 4, "disagree": 0}, "on_each_pair's_order": {"agree": 6, "disagree": 0}, "mean_difference": -0.758, "mean_absolute_difference_as_percent_of_the_mean_size": 5.3, "mean_absolute_difference_in_changes_between_members_as_percent_of_their_mean_size": 2.5}, "RPBE against r²SCAN": {"on_each_member's_sign": {"agree": 4, "disagree": 0}, "on_each_pair's_order": {"agree": 6, "disagree": 0}, "mean_difference": 0.438, "mean_absolute_difference_as_percent_of_the_mean_size": 3.1, "mean_absolute_difference_in_changes_between_members_as_percent_of_their_mean_size": 1.3}}}, {"quantity": "the lasting energy of the relaxed slab and of all that left it, in eV", "methods_and_checks": ["Single points in VASP on structures from one r²SCAN trajectory for each member, counted from the slab at rest and the projectile far away. All the methods share those structures, and what an impact leaves is partly chance, so their agreement doesn't make a jump between members a trend. No such energy has been checked against a measurement. The periodic cells are small, which can change what leaves and the damage. Such cells were tested against much larger ones with Ar, on a learned potential. Where either cell lost an atom off its top, both lost as many in about 70%. The counts of broken bonds differed by 28% of their mean. Bonds are judged by distance."], "members": [{"member": "15 eV", "note": "No bond is left broken or new."}, {"member": "25 eV", "note": "No bond is left broken or new."}, {"member": "35 eV", "note": "One k-point couples the damage to its periodic images, so each method's value includes +0.01 eV, by which a shifted 2×2 mesh changes r²SCAN's on the same structures. Its own record lists a doubt.", "r²SCAN": 5.95, "r²SCAN+rVV10": 6.19, "PBEsol": 6.5, "RPBE": 5.19}, {"member": "50 eV", "note": "One k-point couples the damage to its periodic images, so each method's value includes +0.01 eV, by which a shifted 2×2 mesh changes r²SCAN's on the same structures. Its own record lists a doubt.", "r²SCAN": 13.36, "r²SCAN+rVV10": 13.82, "PBEsol": 14.34, "RPBE": 12.09}], "agreement": {"margin": 0.3, "all methods": {"on_each_member's_sign": {"agree": 2, "disagree": 0}, "on_each_pair's_order": {"agree": 1, "disagree": 0}}, "r²SCAN+rVV10 against r²SCAN": {"on_each_member's_sign": {"agree": 2, "disagree": 0}, "on_each_pair's_order": {"agree": 1, "disagree": 0}, "mean_difference": 0.35, "mean_absolute_difference_as_percent_of_the_mean_size": 3.6, "mean_absolute_difference_in_changes_between_members_as_percent_of_their_mean_size": 3.0}, "PBEsol against r²SCAN": {"on_each_member's_sign": {"agree": 2, "disagree": 0}, "on_each_pair's_order": {"agree": 1, "disagree": 0}, "mean_difference": 0.765, "mean_absolute_difference_as_percent_of_the_mean_size": 7.9, "mean_absolute_difference_in_changes_between_members_as_percent_of_their_mean_size": 5.8}, "RPBE against r²SCAN": {"on_each_member's_sign": {"agree": 2, "disagree": 0}, "on_each_pair's_order": {"agree": 1, "disagree": 0}, "mean_difference": -1.01, "mean_absolute_difference_as_percent_of_the_mean_size": 10.5, "mean_absolute_difference_in_changes_between_members_as_percent_of_their_mean_size": 6.9}}}]}